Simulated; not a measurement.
{"formula": "AcPd4Al", "space_group": "Cmmm", "property": "orbital make-up of the electronic states", "method": {"name": "r²SCAN, with Löwdin's projections of the states", "program": "our DFT code", "known_error": "In our tests on 61 crystals, our DFT code and VASP agreed within 0.05 eV on a centre and 1 point on a share nine times in ten, but another choice of orbitals often changes a share by 10 to 60% of itself, and typically moves a centre by 0.1 eV, or by 0.3 for an early metal's d and 0.7 for a metal's p."}, "notes": ["Our DFT code projects the states on free atoms' orbitals, made orthogonal by Löwdin's method, and our own script averages over energy, so counts and shares are approximate.", "A shell's centre is the mean energy of the middle 80% of its filled states, over all its element's atoms, and its marks are the means around their 10% and 90% points. Its count includes its share of the bonds, so a formally empty shell has one too.", "Energies are from the Fermi level, and states are counted down to −12 eV, or −17 for Ac 6d and Al 3p. A shell may have gaps between its marks, so its centre is a mean and needn't be a level. Weight in a distant band can pull a mark far out, and the centre too.", "Densities of states are of both spins, and are converged to about 5%, except beside narrow peaks and in dips. Those at the Fermi level are averaged over about 0.1 eV, so beside a steep edge they take in its tail.", "The rest of the states lies in shells that aren't named, such as most elements' outer s, or in no orbital, as between the atoms. Most metals' empty p shells aren't projected on, so their neighbours' counts and shares take in part of that weight.", "The d shell of Ac is wide enough to take in part of the neighbours' states, so its weight in the filled states and at the Fermi level can be too high.", "The f shell of Ac is empty in the free atom, so its count is mixed in from other states, and its weight in the filled states and at the Fermi level depends much on the projection.", "The values leave out spin–orbit coupling."], "values": {"filled_shells": {"Ac 6d": {"electrons_per_atom": 2.0, "centre_eV": -3.14, "lower_mark_eV": -5.6, "upper_mark_eV": -0.7}, "Ac 5f": {"electrons_per_atom": 0.5, "centre_eV": -2.91, "lower_mark_eV": -5.2, "upper_mark_eV": -0.7}, "Pd 4d": {"electrons_per_atom": 9.3, "centre_eV": -3.11, "lower_mark_eV": -4.7, "upper_mark_eV": -1.6}, "Al 3p": {"electrons_per_atom": 2.1, "centre_eV": -3.3, "lower_mark_eV": -5.8, "upper_mark_eV": -0.6}}, "states_at_the_fermi_level_per_eV_per_atom": 0.25, "mean_states_per_eV_per_atom_in_ranges_from_the_fermi_level": {"−1.5 to 0 eV": 0.54, "−0.3 to 0 eV": 0.22, "0 to 0.3 eV": 0.29, "0 to 1.5 eV": 0.49}, "shares_at_the_fermi_level_percent": {"Pd 4d": 29, "Al 3p": 24, "Ac 6d": 20, "Ac 5f": 4, "the rest": 23}, "states_at_the_fermi_level_per_eV_per_atom_of_its_element": {"Ac 6d": 0.29, "Ac 5f": 0.062, "Pd 4d": 0.11, "Al 3p": 0.36}}, "structure": {"cell": {"a": 5.769, "b": 8.855, "c": 4.414}, "sites": [["Ac", "2a", 0, 0, 0], ["Pd", "4f", 0.25, 0.25, 0.5], ["Pd", "4i", 0, 0.343, 0], ["Al", "2c", 0.5, 0, 0.5]], "relaxed_in": "r²SCAN", "starting_structure": "a guess, made by putting other elements into another crystal's structure, and relaxing or resizing it with learned potentials"}, "ground_state": {"method": "r²SCAN", "program": "our DFT code", "energy_above_hull_meV_per_atom": 0, "magnetic_order": "none"}, "notes_on_the_results": {"notes": ["Within 1.5 eV of the Fermi level the density of states, per eV and atom and averaged over about 0.1 eV, is highest (1.45) at the lower end of that range. Within 1.5 eV of the Fermi level it is lowest (0.21) at −0.10 eV."]}, "run_times": {"this_property": ["Our DFT code, r²SCAN single point with density of states (6 atoms, 8×8×8 k-mesh, 2,940-point k-mesh for the density of states): 28 s on 16 vCPUs (Intel Xeon)."]}}